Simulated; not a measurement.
{"series": "Tensile strength of grain boundaries of Ni (fcc) with Pb", "what_changes": "the boundary, and with it the coverage", "about": "These values are gathered from the members' own records, and the series may have further members that aren't given here. A pair of members is compared in the methods that have both. The methods disagree on it if two put it in opposite orders, each by more than any stated margin, and it's otherwise too close to tell if one is within that margin. Signs are counted likewise. A percentage is null where the mean size is within the margin. Agreement between methods doesn't show that they're right.", "quantities": [{"quantity": "the ideal tensile strength, in GPa", "methods_and_checks": ["Plane-wave PAW DFT in VASP 6.6.1 (our patched build, which its runs name), at 0 K, without vibrations or spin–orbit coupling. A periodic bicrystal is stretched along its boundaries' normal, with its width held at the bulk's and no shear strain, and its atoms are relaxed at each step. The strength is the highest normal stress on that path. r²SCAN, PBEsol and RPBE each have a path of their own, on their own lattice and with their own random shaking. The cell is too small for a crack or a dislocation to start locally, so this is an ideal strength, far above a real one. In our tests, other shaking and a finer k-mesh changed 15 strengths of six boundaries by a median 2%, but one by over 10% (Cu with Bi), and moved Cu's stresses before the peak by up to 9% of its strength, and Al's by about 5%. Merely rerunning an Ir boundary that rearranges changed its strength by up to 12%. Doubling the cell's narrow side lowered the strength of Mo's Σ5 (310) by 11%, and made the Σ3 (111) of Mo and W give way sooner too, but didn't change that of NiAl's Σ5 (310). A second code, our DFT code, with the unstretched cell's height and shear relaxed, gave seven r²SCAN strengths from 5% lower to 0.5% higher. This sort passed its lab check, of the sign of a guest's effect in metals, but with no margin. By the median of two or three boundaries, r²SCAN had the right sign for 36 of 37 pairs of guest and metal that mechanical tests find embrittled, and for 4 of 6 that they find strengthened. Three of those six changes are within 2% of zero, and it wrongly has Th weaken Ir by about 30%. Two more pairs had too few values. Most of the measurements are loose, and the strengths' sizes are unchecked."], "members": [{"member": "Σ5 (210)[001] symmetric tilt boundary, at 7.4 atoms per nm²"}, {"member": "Σ5 (310)[001] symmetric tilt boundary, at 5.2 atoms per nm²"}]}, {"quantity": "its change from that of the clean boundary, in per cent", "methods_and_checks": ["Plane-wave PAW DFT in VASP 6.6.1 (our patched build, which its runs name), at 0 K, without vibrations or spin–orbit coupling. A periodic bicrystal is stretched along its boundaries' normal, with its width held at the bulk's and no shear strain, and its atoms are relaxed at each step. The strength is the highest normal stress on that path. r²SCAN, PBEsol and RPBE each have a path of their own, on their own lattice and with their own random shaking. The cell is too small for a crack or a dislocation to start locally, so this is an ideal strength, far above a real one. In our tests, other shaking and a finer k-mesh changed 15 strengths of six boundaries by a median 2%, but one by over 10% (Cu with Bi), and moved Cu's stresses before the peak by up to 9% of its strength, and Al's by about 5%. Merely rerunning an Ir boundary that rearranges changed its strength by up to 12%. Doubling the cell's narrow side lowered the strength of Mo's Σ5 (310) by 11%, and made the Σ3 (111) of Mo and W give way sooner too, but didn't change that of NiAl's Σ5 (310). A second code, our DFT code, with the unstretched cell's height and shear relaxed, gave seven r²SCAN strengths from 5% lower to 0.5% higher. This sort passed its lab check, of the sign of a guest's effect in metals, but with no margin. By the median of two or three boundaries, r²SCAN had the right sign for 36 of 37 pairs of guest and metal that mechanical tests find embrittled, and for 4 of 6 that they find strengthened. Three of those six changes are within 2% of zero, and it wrongly has Th weaken Ir by about 30%. Two more pairs had too few values. Most of the measurements are loose, and the strengths' sizes are unchecked."], "members": [{"member": "Σ5 (210)[001] symmetric tilt boundary, at 7.4 atoms per nm²"}, {"member": "Σ5 (310)[001] symmetric tilt boundary, at 5.2 atoms per nm²"}]}]}